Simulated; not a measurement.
{"formula": "Ge4Te9", "space_group": "Pca2_1", "property": "Bader charges", "method": {"name": "r²SCAN+rVV10, with Bader's analysis of the density", "program": "our DFT code", "known_error": "In our tests on over 100 crystals, our DFT code's and VASP's mean charges of an element differed by 0.01 e in the median, and by about 0.3 e at most, in perchlorates, where our DFT code's match a calculation with all the electrons."}, "notes": ["Sites are numbered by element in the order of the structure's list, and are given only where an element's atoms differ by 0.05 e or more.", "A Bader charge is not an oxidation state: in a salt it's usually smaller, and in an alloy it also counts how the atoms share the space.", "Our own script averages the atoms' charges, and gives any maximum of the density on a bond between two like atoms of a non-metal or metalloid to those atoms.", "The values leave out spin–orbit coupling.", "The remaining notes are on the crystal's structure and ground state.", "Without spin–orbit coupling, a narrow gap in r²SCAN+rVV10 of a compound of Sb, Te, Hg or Tl can be too wide as well as too narrow."], "values": {"mean_charges_e": {"Ge": 0.42, "Te": -0.19}, "charges_of_unlike_sites_e": {"Te1": -0.05, "Te2": -0.22, "Te3": -0.26, "Te4": -0.1, "Te5": -0.2, "Te6": -0.2, "Te7": -0.24, "Te8": -0.2, "Te9": -0.2}, "mean_basin_volumes_Å3": {"Ge": 19.7, "Te": 43.0}}, "structure": {"cell": {"a": 19.344, "b": 7.645, "c": 12.59}, "sites": [["Ge", "4a", 0.0433, 0.1729, -0.0039], ["Ge", "4a", 0.1449, 0.6831, 0.5], ["Ge", "4a", 0.1677, 0.809, 0.0788], ["Ge", "4a", 0.2274, 0.3057, 0.0571], ["Te", "4a", 0.012, 0.3354, 0.1727], ["Te", "4a", 0.041, 0.8341, 0.0175], ["Te", "4a", 0.0531, 0.7675, 0.3571], ["Te", "4a", 0.1121, 0.8465, 0.674], ["Te", "4a", 0.1485, 0.2935, 0.8908], ["Te", "4a", 0.1413, 0.3435, 0.5265], ["Te", "4a", 0.1751, 0.5269, 0.1933], ["Te", "4a", 0.2165, 0.0565, 0.1977], ["Te", "4a", 0.2396, 0.7687, 0.9091]], "relaxed_in": "r²SCAN+rVV10", "starting_structure": "a guess, made by putting other elements into another crystal's structure, and relaxing or resizing it with learned potentials"}, "ground_state": {"method": "r²SCAN+rVV10", "program": "our DFT code", "energy_above_hull_meV_per_atom": 24, "magnetic_order": "none"}, "run_times": {"this_property": ["Our DFT code, r²SCAN+rVV10 single point with Bader charges (52 atoms, 24 k-points): 2.5 min on 16 vCPUs (AMD EPYC)."]}}